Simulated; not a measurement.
{"property": "local vibrational modes of a defect", "host": "monoclinic HfO₂", "formula": "HfO2", "defect": "Ca on a site of Hf paired with N on a site of O", "symbol": "Ca_Hf–N_O", "charge": "+1", "space_group_of_the_host": "P2_1/c", "series": ["Local modes of N on a site of O paired with another defect, in monoclinic HfO₂", "Local modes of Ca_Hf–N_O in monoclinic HfO₂, by charge", "Local modes of Ca_Hf–N_O(+1) across hosts"], "method": "Every value is calculated by DFT, and not measured, in the plane-wave PAW program VASP 6.6.1, and is in the meta-GGA r²SCAN unless it's under another method's name. The cell has 96 sites, on the lattice of r²SCAN in our DFT code, with one mean-value k-point, a cutoff of 500 eV and the PAW files Ca_sv_GW, Hf_sv_GW, N_GW_new and O_GW_new. Its charge has a uniform background, and its forces no correction for that. Each run began with a rough one in PBEsol, from neutral atoms, whose mismatch in charge can set off a BRMIX warning there. The form and spin that it starts from were the lowest at this charge in HSE06, in a search of many sites, shapes and spins in our DFT code, on an earlier build, in which this charge is stable for some Fermi levels. That leaves out states whose carrier spreads into the host's bands. Such a search misses a lower form in about 4% of cases. r²SCAN relaxed that start, and moved the light atom (N#1) by ±0.02 Å along three axes. The other force constants began as the perfect supercell's in r²SCAN, with guessed springs for new bonds. Those that a local mode needs were then calculated, by further moves along it, until at least 95% of it lay along calculated moves. That analysis is by our own code. To compare methods, the screened hybrid HSE06 and the GGAs PBEsol and RPBE were each set to relax the defect in that cell, and to move it there along the highest of those modes, up to three (only the highest of a degenerate set), allowing for a small change in their shape. All keep that one lattice. Each method's own would change its values. There is no dispersion term, spin–orbit coupling, temperature or zero-point expansion of the lattice.", "lab_check": "For modes of heavier atoms, r²SCAN passed a check against 45 measured lines in semiconductors, with none in an oxide. It found no mode for one. Its harmonic values of the rest were 2.0% off on average and 9% at worst, and its changes between defects in one host were 8% off, with the right sign in 269 of the 270 that were over 3%. HSE06 was about 2% off, and PBEsol and RPBE 3 to 4% too low. Over both H and heavier atoms, 45 isotope shifts were 4.6% off. Most of the measured lines were read in abstracts, reviews and tables, and no mode in a gap of the host's bands was among them.", "known_error": "In 95 defects in oxides, nitrides and other crystals with wide gaps, a cell of about twice this size changed local modes by 0.5% on average and 2.6% at most, but for one that relaxed otherwise. A 2×2×2 k-mesh changed those of about 120 defects by 0.2% on average and 3% at most. Harder PAW files at 950 eV changed 115 defects' modes by 0.5% on average and 7% at most. Moving every atom changed three defects' by at most 0.2%. A mode near a band's edge can count as local in one cell and not in another, and one can be missed if it's weakly localised, above all in a gap, or if it lies mostly on a displaced neighbour. Under 1,000 cm⁻¹ HSE06's values, which come from its forces, are now and then rough. ", "definitions": "A local mode here lies outside the perfect crystal's phonon bands (over 1% above their top, or in a gap and 2.5% clear of them), and has at least 30% of its kinetic energy on the light atoms and their neighbours. The defect's other atoms may have modes of their own, which are given apart, and only where they were calculated and lie over 2% above the bands. The point group is that of the atoms within about 3 Å of the defect, to 0.05 Å. Modes that it makes degenerate are given as one, at their mean, since the cell's shape and its k-points can split them, and can lower the point group too. Wavenumbers are harmonic unless they're called anharmonic, and are for each element's commonest isotope. Whether a mode shows in infrared absorption or Raman scattering isn't calculated. A light atom's force constants and own wavenumbers are with every other atom held, along its three principal axes, and aren't lines of a spectrum. Its quartiles are those of the wavenumbers among which its kinetic energy along that axis is shared once all atoms move. Inside the host's bands these are rough, since they rest mostly on the perfect crystal's force constants, and are no sharp lines. A small v is a vacancy.", "structure_in_r²SCAN": {"shape": "One Ca lies on a 7-fold site of Hf, with 6 O at 2.14 to 2.43 Å and 1 N at 2.37 Å. One N lies between the sites, with 1 O at 1.27 Å, 2 Hf at 2.29 to 2.91 Å and 1 Ca at 2.37 Å. A 3-fold site of O is empty, 2.25 Å from the Ca and 1.20 Å from the N. Those two atoms are 2.37 Å apart.", "point_group": "C1", "atoms_Å": {"N#1": "0.000 0.000 0.000", "O#2": "-0.156 -0.561 1.125", "Hf#3": "1.876 0.994 -0.865", "Ca#4": "-1.302 -1.899 -0.544", "Hf#5": "-1.792 0.602 2.207"}, "largest_force_left_eV/Å": 0.009}, "electrons_in_r²SCAN": {"net_spin_μB": 2, "moments_in_the_atoms'_spheres_μB": {"N#1": 1.01, "O#2": 0.37}, "least_gap_within_one_spin_at_the_k_point_eV": 2.02, "energies_of_other_net_spins_above_it_unrelaxed_eV": {"0 μB, with every electron paired (opposed spins weren't tried, and may lie lower)": 0.98, "4 μB": 4.82}}, "top_of_the_host's_phonon_bands_in_r²SCAN": "820 cm⁻¹, from the force constants of a perfect cell of 144 sites. Those lack the long-range field of the longest longitudinal optical waves, which may lie higher, or in a gap. Without that field a gap among the optical bands can also close, and a mode in it then isn't listed.", "local_modes": [{"r²SCAN_wavenumber_cm⁻¹": 1373, "degeneracy": 1, "lies": "67% above the host's phonon bands", "motion": "It mainly stretches O#2–N#1.", "shares_of_its_kinetic_energy": {"N#1": 0.55, "O#2": 0.45}, "moves_for_a_longest_of_1": {"N#1": "0.15 0.46 -0.88", "O#2": "-0.09 -0.37 0.75"}, "changes_of_bonds_with_those_moves": {"N#1–O#2": 1.84, "N#1–Hf#3": -0.66, "N#1–Ca#4": 0.26, "N#1–Hf#5": 0.67}, "isotopes_in_r²SCAN": [{"change": "¹⁵N in place of ¹⁴N at N#1", "wavenumber_cm⁻¹": 1348, "shift_cm⁻¹": -25.4}, {"change": "¹⁸O in place of ¹⁶O at O#2", "wavenumber_cm⁻¹": 1339, "shift_cm⁻¹": -34.5}], "by_method_cm⁻¹": {"r²SCAN": 1373, "HSE06": 1483, "PBEsol": 1359, "RPBE": 1329}, "methods'_range_as_%_of_their_mean": 11.1}], "light_atoms_in_r²SCAN": [{"atom": "N#1", "neighbours_Å": {"O#2": 1.267, "Hf#3": 2.292, "Ca#4": 2.365, "Hf#5": 2.906}, "principal_axes": [{"axis": "-0.17 -0.48 0.86", "force_constant_eV/Å²": 54.9, "own_wavenumber_cm⁻¹": 1032, "quartiles_cm⁻¹": [190, 1370, 1370]}, {"axis": "0.77 0.48 0.42", "force_constant_eV/Å²": 8.39, "own_wavenumber_cm⁻¹": 404, "quartiles_cm⁻¹": [310, 430, 450]}, {"axis": "-0.62 0.73 0.28", "force_constant_eV/Å²": 4.37, "own_wavenumber_cm⁻¹": 291, "quartiles_cm⁻¹": [240, 280, 310]}]}], "bonds_by_method_Å": {"N#1–O#2": {"r²SCAN": 1.267, "HSE06": 1.25, "PBEsol": 1.268, "RPBE": 1.277}}, "host_crystal": {"primitive_cell_Å": ["5.1136 0.0000 -0.0068", "0.0000 5.1816 0.0000", "-0.8647 0.0000 5.2237"], "supercell_matrices": {"96 sites": [[0, 0, -2], [2, 0, 1], [-1, -2, 0]]}}, "run_times": ["r²SCAN relaxation, force constants and local modes, in VASP, in the small cell (96 atoms): 2,849 s on 32 vCPUs (AMD EPYC).", "HSE06 relaxation and displacements, in VASP, in the small cell (96 atoms): 9,703 s on 32 vCPUs (AMD EPYC).", "PBEsol relaxation and displacements, in VASP, in the small cell (96 atoms): 860 s on 32 vCPUs (AMD EPYC).", "RPBE relaxation and displacements, in VASP, in the small cell (96 atoms): 1,252 s on 32 vCPUs (Intel Xeon).", "r²SCAN single point at another spin, in VASP, in the small cell (96 atoms): 139 s on 16 vCPUs (Intel Xeon).", "r²SCAN single point at another spin, in VASP, in the small cell (96 atoms): 183 s on 32 vCPUs (AMD EPYC)."]}